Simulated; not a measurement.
{"material": "Pm-3m FeNi₃(110) on Fm-3m PbSe(110)", "family": "metals on semiconductors and insulators", "design": {"substrate": "PbSe", "film": "FeNi3", "fit": 1}, "method": "One abrupt interface between two stoichiometric slabs in vacuum, at 0 K, with the film strained to the substrate. Indices are on the axes of each space group's standard setting. Each crystal was relaxed beforehand in r²SCAN+rVV10 in VASP. The learned potential PET-MAD ranked its faces and endings, and with D3 chose the arrangement, and but for magnetic metals and some other magnets set the film's thinning and inner displacements and each slab's far face, which DFT holds as they are. r²SCAN+rVV10 in our DFT code (PAW, 480 eV, dipole correction) relaxed up to 6 Å on each side of the interface, and the same atoms of each slab alone, for up to three pairs of endings. The values are those of the pair with the highest work of separation less the cost of its two cuts, which is the potential's less what the bare slabs gain in DFT. Band edges are those of the unstrained bulk crystals in HSE06, plus any spin–orbit shift, lined up by the atoms' potentials in each slab's middle, and followed to the interface along any field there. The spin–orbit shifts of PbSe are HSE06's own, on that build. They're how far the whole zone's edges move, against the mean potential, when the coupling is turned on.", "check_against_measurements": {"summary": "The barriers were compared with published measurements on 249 pairs, whatever face was measured and with a pair's two barriers related by its measured gap, and were 0.45 eV off for electrons and 0.53 for holes (root mean square), with the largest misses on wide gaps. Their differences between two substrates under one metal beat predicting none, though for electrons only narrowly without the gaps of over 5 eV, but those between two metals on one substrate didn't: they were 0.44 eV off against 0.38, though 70% of those measured at 0.2 eV or more had the right sign. The works were compared with those of 62 pairs, mostly from liquid drops on ceramics or glass and then raised by 28% (the median by which the solid metals' calculated surface energies exceed their liquids' measured surface tensions), and were 0.76 J/m² too high on average, most of all on nitrides, SiC and diamond, and their differences were worse than predicting none (1.04 against 0.54 J/m²). The dipole is unchecked. Where two metals' barriers were calculated to differ by 0.65 eV or more, the measured difference was typically a third of that, so a ranking of metals is the calculation's, and may not hold in real contacts. The 25 electron barriers that were calculated at 0.6 eV or less, with 1.5 eV or more for holes, were 0.5 eV too low on average. About a fifth of the library was added after this comparison: most of its magnets, ordered alloys and semimetals, every crystal of over 24 atoms, and those with Pr, Nd or a noble gas. Eleven electron barriers with those metals, seven of them Cr's, were then 0.77 eV off, or 0.43 without Cr on BN, which was 2.2 eV too low. Three more were stopped unfinished.", "properties": {"electron barrier": {"bar": "missed, with an error in a change of substrate of 0.63 eV, against a bar of 0.40 and 1.31 for predicting no change", "least_change_taken_as_resolved": "0.65 eV"}, "hole barrier": {"bar": "missed, with an error in a change of substrate of 0.80 eV, against a bar of 0.40 and 1.71 for predicting no change", "least_change_taken_as_resolved": "0.8 eV"}}, "failed": {"a barrier's change between two metals on one substrate": "an error of 0.44 eV, against a bar of 0.40 and 0.38 for predicting no change", "work of separation": "an error in a change of 1.04 J/m², against a bar of 0.45 and 0.54 for predicting no change"}}, "known_limit": "Against measurements of liquid metals on crystals with a gap, this method's works of separation did worse than predicting no change. They are those of ideal, clean faces, and can be many times the measured ones, above all on diamond, SiC and nitrides. Our DFT code often warns that a k-mesh, which is shifted off Γ, lacks the crystal's symmetry. For 107 bulk crystals with that warning, the HSE06 gaps were within 0.1 eV of VASP's. Its effect on the slabs is untested.", "warnings": ["Nothing tests how far the two crystals would react in time, or whether this interface could be grown. Other faces, endings or oxygen contents can give very different values."], "caution": "Some of these results are doubtful; see the notes after them.", "substrate": {"formula": "PbSe", "space_group": "Fm-3m", "lattice_lengths_A": [6.145, 6.145, 6.145], "face": "(110)", "cells_in_the_ending": 1, "outer_planes_before_relaxing": "PbSe, PbSe at 2.2 Å", "on_the_relaxed_bare_face": "each element's outermost atom lies at a depth of 0.0 Å for Se and 0.1 Å for Pb", "hse06_gap_eV": 0.15, "r2scan_rvv10_gap_without_spin_orbit_coupling_eV": 0.57, "spin_orbit_coupling_included": true, "bare_ionisation_energy_eV": 4.69, "bare_electron_affinity_eV": 4.53}, "film": {"formula": "FeNi3", "space_group": "Pm-3m", "lattice_lengths_A": [3.505, 3.505, 3.505], "face": "(110)", "cells_in_the_ending": 1, "outer_planes_before_relaxing": "Ni₂, FeNi at 1.2 Å, Ni₂ at 2.5 Å", "on_the_relaxed_bare_face": "each element's outermost atom lies at a depth of 0.0 Å for Ni and 1.1 Å for Fe", "note": "The lattice lengths are the unstrained crystal's, and the bare levels the strained film's.", "bare_work_function_eV": 4.36}, "fit": "3 cells of FeNi₃(110) on 2 of PbSe(110), with [1-11] along [001], in 53.4 Å² and 104 atoms; the film is strained by +1.2% and +1.2% in the plane and −1.4% along its normal", "values": {"electron_barrier_eV": null, "hole_barrier_eV": null, "work_of_separation_J_per_m2": 2.07, "shortest_distance_across_A": 2.38, "interface_dipole_eV": null}, "standard_errors": {"work_of_separation_J_per_m2": 0.19, "electron_barrier_eV": null, "hole_barrier_eV": null, "interface_dipole_eV": null}, "definitions": {"electron_barrier_eV": "The substrate's conduction edge less the Fermi level.", "hole_barrier_eV": "The Fermi level less the substrate's valence edge.", "work_of_separation_J_per_m2": "The energy to part the interface into two relaxed slabs, with the film still strained.", "shortest_distance_across_A": "The shortest distance between an atom of the substrate and one of the film.", "interface_dipole_eV": "How far joining raises the film's levels against the substrate's, from where a common vacuum level puts them.", "standard_errors": "Rough allowances for tied endings, a field in a slab, charge in r²SCAN's bands or a semimetal's gap on the k-mesh. They aren't statistical, and leave out the method's own error."}, "search": ["the learned potential PET-MAD, with D3's dispersion, relaxed 32 placings of 2 pairs of endings, and has a work of separation of 2.29 J/m² for this one", "PbSe ends, before relaxing and in one cell of its face, in PbSe, PbSe at 2.2 Å", "FeNi₃ ends, before relaxing and in one cell of its face, in Ni₂, FeNi at 1.2 Å, Ni₂ at 2.5 Å", "the potential has no spin, and was given Cr in place of Fe", "in the search, ferromagnetic FeNi₃ kept its bulk's structure throughout"], "other_endings": null, "bonding": "shortest distance across 2.38 Å (Ni–Se, the film's atom first); contacts within 1.17 times their covalent radii and 0.7 Å of both atoms' shortest: Ni–Se 16.9 per nm² at 2.38–2.50 Å, Fe–Se 1.9 per nm² at 2.47 Å, Ni–Pb 13.1 per nm² at 2.58–3.08 Å, Fe–Pb 1.9 per nm² at 3.03 Å", "structure": {"cell_A": [[0.0, 6.145, 0.0], [-8.69, 0.0, 0.0], [0.0, 0.0, 48.0]], "symbols": "Pb Se Pb Se Pb Se Pb Se Pb Se Pb Se Pb Se Pb Se Pb Se Pb Se Pb Se Pb Se Pb Se Pb Se Pb Se Pb Se Pb Se Pb Se Pb Se Pb Se Pb Se Pb Se Fe Ni Ni Ni Fe Ni Ni Ni Fe Ni Ni Ni Fe Ni Ni Ni Fe Ni Ni Ni Fe Ni Ni Ni Fe Ni Ni Ni Fe Ni Ni Ni Fe Ni Ni Ni Fe Ni Ni Ni Fe Ni Ni Ni Fe Ni Ni Ni Fe Ni Ni Ni Fe Ni Ni Ni Fe Ni Ni Ni", "substrate_atoms": 44, "positions_from_the_learned_potential_A": [[-4.34, 0.2, 6.74], [-4.35, 2.99, 6.7], [-2.18, 3.08, 8.64], [-2.17, 6.14, 8.67], [-4.34, 0.03, 11.05], [-4.34, 3.04, 11.05], [-2.17, 3.07, 13.13], [-2.17, 0.0, 13.13], [-4.35, 0.0, 15.31], [-4.35, 3.07, 15.31], [-2.17, 3.07, 17.48], [-2.17, 0.0, 17.48], [-4.35, 0.0, 19.65], [-4.35, 3.07, 19.65], [-2.17, 3.07, 21.82], [-2.17, 0.0, 21.82], [-4.37, 6.13, 24.13], [-4.34, 3.03, 24.1], [-2.18, 3.18, 26.11], [-2.21, 6.05, 26.13], [-4.86, 1.21, 28.48], [-3.02, 3.99, 29.16], [-8.69, 0.2, 6.74], [-0.0, 2.99, 6.7], [-6.52, 3.08, 8.64], [-6.52, 6.14, 8.67], [-8.69, 0.03, 11.05], [-8.69, 3.04, 11.05], [-6.52, 3.07, 13.13], [-6.52, 0.0, 13.13], [0.0, 0.0, 15.31], [0.0, 3.07, 15.31], [-6.52, 3.07, 17.48], [-6.52, 0.0, 17.48], [0.0, 0.0, 19.65], [0.0, 3.07, 19.65], [-6.52, 3.07, 21.82], [-6.52, 0.0, 21.82], [-0.06, 6.14, 24.14], [-0.01, 3.04, 24.12], [-6.54, 3.2, 26.16], [-6.52, 6.06, 26.11], [-0.29, 1.43, 28.5], [-7.32, 4.05, 29.1], [-5.93, 5.96, 41.3], [-4.48, 1.86, 41.3], [-6.65, 1.86, 40.08], [-8.1, 5.96, 40.08], [-7.38, 3.91, 38.86], [-5.93, 5.96, 38.86], [-8.1, 5.96, 37.63], [-6.65, 1.86, 37.63], [-5.93, 5.96, 36.41], [-7.38, 3.91, 36.41], [-6.65, 1.86, 35.19], [-8.1, 5.96, 35.19], [-7.38, 3.91, 33.97], [-5.93, 5.96, 33.97], [-8.1, 5.96, 32.75], [-6.65, 1.86, 32.75], [-5.93, 5.96, 31.52], [-7.38, 3.91, 31.52], [-6.65, 1.86, 30.3], [-8.1, 5.96, 30.3], [-0.13, 1.86, 41.3], [-7.38, 3.91, 41.3], [-0.86, 3.91, 40.08], [-2.31, 1.86, 40.08], [-1.58, 5.96, 38.86], [-0.13, 1.86, 38.86], [-2.31, 1.86, 37.63], [-0.86, 3.91, 37.63], [-0.13, 1.86, 36.41], [-1.58, 5.96, 36.41], [-0.86, 3.91, 35.19], [-2.31, 1.86, 35.19], [-1.58, 5.96, 33.97], [-0.13, 1.86, 33.97], [-2.31, 1.86, 32.75], [-0.86, 3.91, 32.75], [-0.13, 1.86, 31.52], [-1.58, 5.96, 31.52], [-0.86, 3.91, 30.3], [-2.31, 1.86, 30.3], [-3.03, 3.91, 41.3], [-1.58, 5.96, 41.3], [-3.75, 5.96, 40.08], [-5.2, 3.91, 40.08], [-4.48, 1.86, 38.86], [-3.03, 3.91, 38.86], [-5.2, 3.91, 37.63], [-3.75, 5.96, 37.63], [-3.03, 3.91, 36.41], [-4.48, 1.86, 36.41], [-3.75, 5.96, 35.19], [-5.2, 3.91, 35.19], [-4.48, 1.86, 33.97], [-3.03, 3.91, 33.97], [-5.2, 3.91, 32.75], [-3.75, 5.96, 32.75], [-3.03, 3.91, 31.52], [-4.48, 1.86, 31.52], [-3.75, 5.96, 30.3], [-5.2, 3.91, 30.3]], "relaxed_positions_A": [[-4.34, 0.2, 6.74], [-4.35, 2.99, 6.7], [-2.18, 3.08, 8.64], [-2.17, 6.14, 8.67], [-4.34, 0.03, 11.05], [-4.34, 3.04, 11.05], [-2.17, 3.07, 13.13], [-2.17, 0.0, 13.13], [-4.35, 0.0, 15.31], [-4.35, 3.07, 15.31], [-2.17, 3.07, 17.48], [-2.17, 0.0, 17.48], [-4.35, 0.0, 19.65], [-4.35, 3.07, 19.65], [-2.17, 3.07, 21.82], [-2.17, 0.0, 21.82], [-4.37, 6.15, 24.12], [-4.34, 3.04, 24.1], [-2.18, 3.19, 26.09], [-2.19, 6.08, 26.15], [-4.8, 1.24, 28.54], [-3.03, 3.97, 29.1], [-8.69, 0.2, 6.74], [-0.0, 2.99, 6.7], [-6.52, 3.08, 8.64], [-6.52, 6.14, 8.67], [-8.69, 0.03, 11.05], [-8.69, 3.04, 11.05], [-6.52, 3.07, 13.13], [-6.52, 0.0, 13.13], [0.0, 0.0, 15.31], [0.0, 3.07, 15.31], [-6.52, 3.07, 17.48], [-6.52, 0.0, 17.48], [0.0, 0.0, 19.65], [0.0, 3.07, 19.65], [-6.52, 3.07, 21.82], [-6.52, 0.0, 21.82], [-0.05, 6.16, 24.12], [0.01, 3.04, 24.1], [-6.53, 3.22, 26.12], [-6.53, 6.08, 26.14], [-0.33, 1.37, 28.5], [-7.35, 4.03, 29.12], [-5.93, 5.96, 41.31], [-4.48, 1.86, 41.31], [-6.65, 1.86, 40.09], [-8.1, 5.96, 40.09], [-7.38, 3.91, 38.87], [-5.93, 5.96, 38.87], [-8.1, 5.96, 37.65], [-6.65, 1.86, 37.65], [-5.93, 5.96, 36.42], [-7.38, 3.91, 36.42], [-6.65, 1.86, 35.19], [-8.1, 5.96, 35.2], [-7.37, 3.91, 33.96], [-5.92, 5.96, 33.96], [-8.09, 5.97, 32.76], [-6.66, 1.85, 32.74], [-5.9, 5.99, 31.42], [-7.38, 3.92, 31.58], [-6.73, 1.92, 30.31], [-8.08, 5.93, 30.34], [-0.13, 1.86, 41.31], [-7.38, 3.91, 41.31], [-0.86, 3.91, 40.09], [-2.31, 1.86, 40.09], [-1.58, 5.96, 38.87], [-0.13, 1.86, 38.87], [-2.31, 1.86, 37.65], [-0.86, 3.91, 37.65], [-0.13, 1.86, 36.42], [-1.58, 5.96, 36.42], [-0.86, 3.91, 35.2], [-2.31, 1.86, 35.19], [-1.58, 5.96, 33.94], [-0.14, 1.86, 33.97], [-2.31, 1.85, 32.76], [-0.86, 3.92, 32.75], [-0.17, 1.85, 31.49], [-1.56, 5.99, 31.51], [-0.85, 3.93, 30.28], [-2.36, 1.89, 30.3], [-3.03, 3.91, 41.31], [-1.58, 5.96, 41.31], [-3.75, 5.96, 40.09], [-5.2, 3.91, 40.09], [-4.48, 1.86, 38.87], [-3.03, 3.91, 38.87], [-5.2, 3.91, 37.65], [-3.75, 5.96, 37.65], [-3.03, 3.91, 36.42], [-4.48, 1.86, 36.42], [-3.76, 5.96, 35.2], [-5.2, 3.91, 35.19], [-4.48, 1.86, 33.94], [-3.03, 3.91, 33.98], [-5.21, 3.91, 32.73], [-3.76, 5.96, 32.76], [-3.02, 3.89, 31.58], [-4.5, 1.82, 31.5], [-3.68, 5.91, 30.33], [-5.2, 3.89, 30.28]], "largest_force_eV_per_A": 0.06}, "notes_on_the_results": {"warnings": ["Spin–orbit coupling may close or invert PbSe's gap, so its edges may be out by a few tenths of an eV.", "The joined cell has rearranged, moving an atom of Se in PbSe by 1.8 Å, and another search could end elsewhere.", "The comparison with measurements had no search of the whole zone, and took every spin–orbit shift from r²SCAN, so it doesn't test how the edges of PbSe are found here.", "Another pair of endings ties with the first, in this ranking or in the potential's alone, so its values could have come first."], "why_null": "Values of electron_barrier_eV, hole_barrier_eV, interface_dipole_eV and other_endings that aren't known to be sound are left out."}, "run_times": ["structure search with the learned potential PET-MAD and D3 (104 atoms): 176 s on 16 vCPUs (AMD EPYC).", "r²SCAN+rVV10 potentials and edges of a bulk crystal in our DFT code (2 atoms): 4 s on 16 vCPUs (AMD EPYC).", "HSE06 band edges of a bulk crystal in our DFT code (2 atoms): 6 s on 16 vCPUs (AMD EPYC).", "r²SCAN+rVV10 relaxation of a slab in our DFT code, 5 runs (44 to 104 atoms): 73 to 2,170 s each on 16 vCPUs (AMD EPYC, Intel Xeon).", "r²SCAN+rVV10 single point of a slab in our DFT code, 2 runs (104 atoms): 512 to 515 s each on 60 vCPUs (AMD EPYC).", "r²SCAN+rVV10 single point of a slab in our DFT code, 3 runs (44 to 60 atoms): 55 to 226 s each on 16 vCPUs (AMD EPYC).", "HSE06 band edges of PbSe, at listed points and over the zone, in our DFT code (2 atoms): 9 s on 16 vCPUs (Intel Xeon).", "HSE06 band edges of PbSe over the zone, without and with spin–orbit coupling, each started from r²SCAN, in our DFT code (2 atoms): 41 s on 16 vCPUs (Intel Xeon)."]}